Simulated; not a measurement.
{"formula": "BaAu2SnSe4", "space_group": "C222_1", "property": "effective masses", "method": {"name": "r²SCAN+rVV10 without spin–orbit coupling or phonons, as the bare bands' conductivity masses, averaged over each edge's carriers at 300 K", "program": "The DFT code and BoltzTraP2 26.3.1", "known_error": "In our tests against HSE06 with spin–orbit coupling, r²SCAN's mean masses were 8% off for the electrons of 12 semiconductors and 13% off for the holes of nine, which were mostly too light."}, "notes": ["A carrier's mass is the harmonic mean over directions.", "The distance to the next band is the least at one k-point, among the states within 0.1 eV of the edge.", "Spin–orbit coupling on its heavy atoms can change the masses markedly.", "Coordinates of k are in the reciprocal axes of the conventional cell."], "caution": "The crystal's structure or ground state is in some doubt; see the notes after the results.", "values": {"electron_mass_mₑ": 0.49, "electron_masses_by_direction_mₑ": {"along a": 0.43, "along c": 0.44, "along b": 0.66}, "electron_density_of_states_mass_mₑ": 0.55, "effective_density_of_conduction_states_at_300_K_per_cm3": 1e+19, "conduction_bottom_at": "Γ", "distance_to_the_next_conduction_band_eV": 0.42, "hole_mass_mₑ": 0.46, "hole_masses_by_direction_mₑ": {"along c": 0.36, "along b": 0.38, "along a": 0.97}, "hole_density_of_states_mass_mₑ": 0.48, "effective_density_of_valence_states_at_300_K_per_cm3": 8.4e+18, "valence_top_at": "zone-boundary point k = (0, 1, 0)", "distance_to_the_next_valence_band_eV": 0.47}, "structure": {"cell": {"a": 6.977, "b": 11.392, "c": 11.334}, "sites": [["Ba", "4b", 0, 0.2214, 0.25], ["Au", "8c", 0.012, 0.0907, 0.5936], ["Sn", "4a", 0.4893, 0, 0], ["Se", "8c", 0.2081, 0.3185, 0.9999], ["Se", "8c", 0.2221, 0.4871, 0.3144]], "relaxed_in": "r²SCAN+rVV10", "starting_structure": "a guess, made by putting other elements into another crystal's structure, and relaxing or resizing it with learned potentials"}, "ground_state": {"method": "r²SCAN+rVV10", "program": "dft", "energy_above_hull_meV_per_atom": 0, "magnetic_order": "none"}, "notes_on_the_results": {"notes": ["The remaining notes are on the crystal's structure and ground state.", "Learned potentials relaxed some other structures of this formula and put them higher, and DFT didn't calculate them, so one may still be lower.", "At its size, the gap in r²SCAN+rVV10 is typically 20 to 40% too narrow, by our tests, and can be under half the real one."]}, "run_times": {"this_property": ["r²SCAN+rVV10 single point with band energies, 6 runs (16 atoms, 48 k-points): from 26 s (bands at 32 k-points) to 2.1 min (bands at 251 k-points) on 16 vCPUs (AMD EPYC), summing to 7.9 min.", "BoltzTraP2, band interpolation and Boltzmann transport (16 atoms, 4 bands, 531 irreducible k-points): 14 s on 4 vCPUs (Intel Xeon).", "Together these used 2.1 vCPU-hours."]}}